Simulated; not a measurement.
{"formula": "RaGd2Si3O10", "space_group": "P2_1/m", "property": "orbital make-up of the electronic states", "method": {"name": "r²SCAN, with Löwdin's projections of the states", "program": "our DFT code", "known_error": "In our tests on 61 crystals, our DFT code and VASP agreed within 0.05 eV on a centre and 1 point on a share nine times in ten, but another choice of orbitals often changes a share by 10 to 60% of itself, and typically moves a centre by 0.1 eV, or by 0.3 for an early metal's d and 0.7 for a metal's p."}, "notes": ["Our DFT code projects the states on free atoms' orbitals, made orthogonal by Löwdin's method, and our own script averages over energy, so counts and shares are approximate.", "A shell's centre is the mean energy of the middle 80% of its filled states, over all its element's atoms, and its marks are the means around their 10% and 90% points. Its count includes its share of the bonds, so a formally empty shell has one too.", "What a shell has below the lowest energy that is counted, as in the 2s bands of N, O and F, is left out, so its count can be short.", "r²SCAN puts Gd's filled 4f states about 3 eV too high, and its empty ones too low.", "Energies are from the valence-band top, and states are counted down to −12 eV. A shell may have gaps between its marks, so its centre is a mean and needn't be a level. Weight in a distant band can pull a mark far out, and the centre too.", "The shares of the highest filled and the lowest empty state are means over any states that are degenerate with them. Those within 0.3 eV can differ, since a flatter band nearby can outweigh that state.", "The rest of the states lies in shells that aren't named, such as most elements' outer s, or in no orbital, as between the atoms. Most metals' empty p shells aren't projected on, so their neighbours' counts and shares take in part of that weight.", "The empty d shell of Ra is projected on for the shares, and not for the counts.", "The d shells of Ra and Gd are wide enough to take in part of the neighbours' states, so their weight in the filled states can be too high.", "These states are calculated without spin–orbit coupling, which would split Gd 4f.", "The remaining notes are on the crystal's structure and ground state.", "Nearly all the compounds of Ra from which the hull is built are copies of like elements' compounds, so a missing competing phase is likelier than usual.", "The gap in r²SCAN is typically 20 to 30% too narrow, by our tests.", "With spin–orbit coupling a gap in r²SCAN is usually too narrow, so it needn't be nearer the real one than the gap without.", "r²SCAN can choose the wrong magnetic order, or give one to a crystal that really has none."], "values": {"filled_shells": {"Gd 5d": {"electrons_per_atom": 1.1, "centre_eV": -2.78, "lower_mark_eV": -5.0, "upper_mark_eV": -0.9}, "Gd 4f": {"electrons_per_atom": 7.1, "centre_eV": -2.01, "lower_mark_eV": -2.4, "upper_mark_eV": -1.3}, "Si 3p": {"electrons_per_atom": 0.9, "centre_eV": -3.99, "lower_mark_eV": -6.6, "upper_mark_eV": -1.9}, "O 2p": {"electrons_per_atom": 5.1, "centre_eV": -2.28, "lower_mark_eV": -5.2, "upper_mark_eV": -0.5}}, "shares_within_0.3_eV_of_the_valence_band_top_percent": {"O 2p": 93, "Gd 4f": 3, "Gd 5d": 2, "Ra 6d": 1, "the rest": 2}, "shares_within_0.3_eV_of_the_conduction_band_bottom_percent": {"Gd 4f": 97, "Gd 5d": 1, "O 2p": 1, "the rest": 1}, "shares_of_the_highest_filled_state_percent": {"O 2p": 94, "Gd 4f": 3, "Gd 5d": 1, "Ra 6d": 1, "the rest": 2}, "shares_of_the_lowest_empty_state_percent": {"Gd 4f": 78, "O 2p": 1, "the rest": 21}}, "structure": {"cell": {"a": 5.442, "b": 12.425, "c": 6.972, "beta": 106.86}, "sites": [["Ra", "2e", 0.2385, 0.25, 0.4704], ["Gd", "4f", 0.1538, 0.5984, 0.1875], ["Si", "2e", 0.4199, 0.25, 0.0033], ["Si", "4f", 0.3076, 0.5643, 0.7207], ["O", "2e", 0.1277, 0.25, 0.8583], ["O", "2e", 0.6283, 0.25, 0.8795], ["O", "4f", 0.0977, 0.5552, 0.8479], ["O", "4f", 0.1781, 0.6244, 0.5103], ["O", "4f", 0.4327, 0.0506, 0.6998], ["O", "4f", 0.4532, 0.1441, 0.1497]], "relaxed_in": "r²SCAN", "starting_structure": "a guess, made by putting other elements into another crystal's structure, with its cell estimated from like compounds, by learned potentials and a fit to DFT's volumes"}, "ground_state": {"method": "r²SCAN", "program": "our DFT code", "energy_above_hull_meV_per_atom": 0, "magnetic_order": "antiferromagnetic"}, "run_times": {"this_property": ["Our DFT code, r²SCAN single point with density of states, 2 runs (32 atoms, 60 k-points, 495-point k-mesh for the density of states, spin-polarised): 8.9 to 19 min each on 16 vCPUs (Intel Xeon).", "Of these, the runs added for the analysis of the shells (methods run: r²SCAN) used 5.0 vCPU-hours.", "Of these, the runs added for the analysis of the band edges (methods run: r²SCAN) used 2.4 vCPU-hours.", "A calculation may also rest on runs that weren't added for it."]}}